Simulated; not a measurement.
{"formula": "Ti2Mn12P7", "space_group": "P-6", "property": "altermagnetism and spin splitting", "method": {"name": "r²SCAN", "program": "dft", "known_error": "Its classing of a given order agreed with a second analysis for all 137 antiferromagnets in our tests, so it is as sure as the calculated order and structure."}, "notes": ["The remaining notes are on the crystal's structure and ground state.", "r²SCAN can give a metal moments that are too large, or that the real one lacks, and can choose the wrong order.", "r²SCAN's large moments on Mn made several metals' volumes over 5% too large in our tests."], "caution": "The crystal's structure or ground state is in some doubt; see the notes after the results.", "values": {"is_altermagnet": false, "largest_spin_moment_within_a_sphere_μB": 3.35}, "structure": {"cell": {"a": 9.387, "c": 3.443}, "sites": [["Ti", "1a", 0, 0, 0], ["Ti", "1d", "1/3", "2/3", 0.5], ["Mn", "3j", 0.0997, 0.3837, 0], ["Mn", "3j", 0.3879, 0.2209, 0], ["Mn", "3k", 0.0557, 0.7687, 0.5], ["Mn", "3k", 0.5265, 0.0974, 0.5], ["P", "1e", "2/3", "1/3", 0], ["P", "3j", 0.0928, 0.6219, 0], ["P", "3k", 0.2377, 0.0439, 0.5]], "relaxed_in": "r²SCAN", "starting_structure": "a guess, made by putting other elements into another crystal's structure, and relaxing or resizing it with learned potentials"}, "ground_state": {"method": "r²SCAN", "program": "dft", "energy_above_hull_meV_per_atom": 44, "magnetic_order": "antiferromagnetic"}, "notes_on_the_results": {"notes": ["In the calculated order, spins are parallel out to 2.54 Å, and opposed in 2/3 of the Mn1–Mn2 pairs at 2.66 Å and in none of the Mn1–Mn4 pairs at 2.71 Å. An element's sites are numbered as they come in the structure. The real crystal's pattern can be another.", "It isn't an altermagnet, since a translation takes one spin's atoms to the other's, which makes the two spins' bands the same at every k-point. None of the orders that were searched is one.", "The remaining notes are on the crystal's structure and ground state.", "A non-collinear magnetic order, of which none was calculated, is likely to be lower.", "In its magnetic order, a distortion strains the crystal by up to 0.5% and shifts atoms by up to 0.08 Å, which is averaged out in the structure that is given."]}}